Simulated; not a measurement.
{"series": "Adsorption of Cl on NHx-ended silicon nitride", "what_changes": "its form and face", "about": "These values are gathered from the members' own records, and the series may have further members that aren't given here. A pair of members is compared in the methods that have both. The methods disagree on it if two put it in opposite orders, each by more than any stated margin, and it's otherwise too close to tell if one is within that margin. Signs are counted likewise. A percentage is null where the mean size is within the margin. Agreement between methods doesn't show that they're right.", "quantities": [{"quantity": "adsorption energy, in eV", "methods_and_checks": ["Plane-wave PAW DFT, with one adsorbate in a periodic slab's cell. A learned potential proposed the poses, r²SCAN+rVV10 relaxed the best, and the other functionals took its lowest structure, which they relaxed again on metals and left as it was elsewhere, so another form may be lower in them. Each value is for the lowest structure found in which the adsorbate stays whole, counted from the clean slab and the free adsorbate, and is negative for binding. A member that reacted in every start, or in effect in its lowest structure, is missing. Reactions weren't searched for and no barrier was calculated, so a member with no remark on a lower product may be only metastable too. Members can also differ in their cell, as each one's coverage shows, and unlike surfaces in their slab's thickness and in how fully they're ended."], "members": [{"member": "β-Si₃N₄(0001) with 6.0 NH₂ and 6.0 NH per nm²", "note": "0.7 per nm²; hydrogen-bonded; on a denser k-mesh than usual; this state may have a partly filled band, so its energy may depend more than usual on the coverage; its class is unchecked against measurements; its own record has a doubt", "r²SCAN+rVV10": -1.44, "rev-vdW-DF2": -1.59, "RPBE-D3": -1.62}, {"member": "β-Si₃N₄(10-10) with 4.5 NH₂ and 4.5 NH per nm²", "note": "0.8 per nm²; hydrogen-bonded; its class is unchecked against measurements", "r²SCAN+rVV10": -1.75, "rev-vdW-DF2": -1.95, "RPBE-D3": -1.82, "HSE06-D3": -1.35, "ωB97M-V": -0.82}, {"member": "amorphous Si₃N₄ with 4.3 NH₂ and 4.3 NH per nm²", "note": "0.9 per nm²; Cl bonded to the surface's Si at 2.11 Å, with 2 Si–N bonds of the slab opened; counted from a metastable form of the clean slab; its class is unchecked against measurements", "r²SCAN+rVV10": -2.45, "rev-vdW-DF2": -2.42, "RPBE-D3": -2.31, "HSE06-D3": -2.18, "ωB97M-V": -2.06}], "agreement": {"margin": 0.05, "all methods": {"on_each_member's_sign": {"agree": 3, "disagree": 0}, "on_each_pair's_order": {"agree": 3, "disagree": 0}}, "rev-vdW-DF2 against r²SCAN+rVV10": {"on_each_member's_sign": {"agree": 3, "disagree": 0}, "on_each_pair's_order": {"agree": 3, "disagree": 0}, "mean_difference": -0.107, "mean_absolute_difference_as_percent_of_the_mean_size": 6.7, "mean_absolute_difference_in_changes_between_members_as_percent_of_their_mean_size": 22.8}, "RPBE-D3 against r²SCAN+rVV10": {"on_each_member's_sign": {"agree": 3, "disagree": 0}, "on_each_pair's_order": {"agree": 3, "disagree": 0}, "mean_difference": -0.0367, "mean_absolute_difference_as_percent_of_the_mean_size": 6.9, "mean_absolute_difference_in_changes_between_members_as_percent_of_their_mean_size": 31.7}, "HSE06-D3 against r²SCAN+rVV10": {"on_each_member's_sign": {"agree": 2, "disagree": 0}, "on_each_pair's_order": {"agree": 1, "disagree": 0}, "mean_difference": 0.335, "mean_absolute_difference_as_percent_of_the_mean_size": 16.0, "mean_absolute_difference_in_changes_between_members_as_percent_of_their_mean_size": 18.6}, "ωB97M-V against r²SCAN+rVV10": {"on_each_member's_sign": {"agree": 2, "disagree": 0}, "on_each_pair's_order": {"agree": 1, "disagree": 0}, "mean_difference": 0.66, "mean_absolute_difference_as_percent_of_the_mean_size": 31.4, "mean_absolute_difference_in_changes_between_members_as_percent_of_their_mean_size": 77.1}}}]}